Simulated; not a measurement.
{"film": "amorphous In–Zn oxide (In:Zn = 1:2)", "defect": "one added Cl", "series": "Added Cl atoms in amorphous In–Zn oxide (In:Zn = 1:2), from site to site", "method": "Plane-wave PAW DFT in our DFT code, at the one k-point (¼, ¼, ¼) and at the film's own fixed lattice. r²SCAN found the structures, with the middle of a smooth cutoff at 330 eV in the searches and then at 540 eV. HSE06, DD-PBE0 and HISS are single points at those structures, at 510 eV. DD-PBE0 has 1/ε∞ = 0.249 of exact exchange, by the film's calculated ε∞, and HISS is a double range-separated hybrid. An even number of electrons was relaxed without spin, and then tested for a lower magnetic state in r²SCAN, but not in the hybrids. \"HSE06, relaxed\" is no single point, but has each structure converged again in HSE06. At each charge DFT relaxed starting structures about the site. Where a first round of those gave a form of the wanted sort, with an even number of electrons, a learned potential proposed more. The lowest form of that sort was taken, which needn't be the lowest in the cell. Where hops were searched, it then settled, step by step, into any lower minimum that it reaches with its charge kept, either over less than 0.2 eV or, if that minimum is no hop away, by a way no higher than its lowest hop. The film wasn't annealed about it. Only the ion Cl⁻ was searched, between the film's atoms or in the place of an O that it pushes out. The first starts lay within about 3.5 Å of the chosen O, and were followed wherever they relaxed to. A hop moves the defect by over 1.5 Å, or changes which anions are bonded to each other. It keeps its charge all the way, and in r²SCAN has a barrier back of at least 0.15 eV. Ways on which the charge leaves for a band weren't aimed at, and don't count. A move of under 2.5 Å counts only if the ion both loses a metal and gains one. Changing places with an O was hardly searched. A hop may only cross the void that it's in, and leaving that can take several times as much, so the lowest doesn't show how mobile it is. A hop's barrier is r²SCAN's highest saddle over the start, with no zero-point energy or correction for images. Where it has several, those within 0.1 eV of that one were tested too, and some lower ones, as where its prefactor is large. Its rate adds the waiting time over any of them that lengthens the wait by a quarter or more in some method. An untested one may still be the slowest. A rate is along that one way, and counts no time in any minimum but the start. A hop's end may fall further. A single hop may be undone, so these aren't the activation energies of diffusion. Climbing-image nudged elastic bands (NEBs) ran towards the likeliest neighbouring minima. A saddle was sought at each hump, and any that converged was relaxed down both sides, until saddles, or NEBs with no hump, joined the two ends, or a few rounds had run. The lowest hops found are given, with each sort of end in turn. Rates are from harmonic transition-state theory with quantum modes and no thermal expansion, times Skodje and Truhlar's tunnelling factor for a parabolic barrier. A prefactor is one saddle's rate divided by exp(−barrier/kT), so it includes the zero-point energy, which the barrier leaves out. Every method's rate has r²SCAN's prefactor, in which any other mode within 15 cm⁻¹ of zero counts as 15. The modes are the whole cell's, at the lower cutoff. Structures and charges are r²SCAN's. A way that was still unjoined after a few rounds of NEBs was dropped, unless those put it under every joined hop, in which case more were run. In, Ga and Zn count as bonded to O, F or N within 2.65, 2.35 and 2.5 Å, and to Cl within 0.35 more. Two anions are bonded within 2.1 Å, or 2.3 with Cl. A metal's count of O leaves out an added O₂. Its bond to O is broken or made if it passes that length by 0.15 Å on both sides.", "film's_making": "The film is modelled by 7 cubic, periodic and stoichiometric cells of 156 atoms, with no surface and no hydrogen of their own. A learned potential cooled each from a melt, at 10 K/ps from 1,900 to 700 K, at no pressure. 1 more of this film's cells was dropped for beginning to crystallise. r²SCAN relaxed the cells to zero pressure, though a cube keeps a shear stress of about 1 GPa, and aged them: it put a vacancy (neutral, and +2) or a proton at each O, or a hydride beside each metal atom, relaxed, undid that and relaxed again, and kept any form that was over 0.04 eV lower with no O–O or metal–metal bond. A wider search can still find lower ones. A sputtered or ALD film isn't made so, and its structure may differ.", "known_errors": "At 14 sites of seven such defects in two compositions, r²SCAN's search was repeated with about twice the starts and paths. Two, of F and Cl in an O's place, found lower starts and hadn't ended. Of the others' 14 lowest barriers, eight stayed within 0.05 eV, and six fell, by 3 to 23%, so a lower hop is often missed. Converged again in cells four times as large, in r²SCAN at the lower cutoff, 13 barriers moved by 0.06 eV (root mean square; 4% of their mean), and one of them by about 20%. Another, which moves 26 atoms, didn't converge there. At the same structures, 94 r²SCAN barriers, none of them O₂'s, differed in VASP by 0.05 eV (root mean square; 4% of their mean), and the oxide ion's by 9%. Against the RPA at the same structures, 131 barriers of F, Cl, N₂ and the oxide ion differed by 8% in r²SCAN, 4% in HSE06, 5% in DD-PBE0 and 14% in HISS (root mean squares, over their mean of 1.3 eV). These defects' prefactors weren't tested, and nor was the harmonic approximation.", "lab_check": "We know of no measured barrier or rate that is surely this defect's, so these values are unchecked.", "cell": {"atoms": "In24 Zn48 O84", "side_Å": 12.46, "film's_density_g/cm³": 6.17}, "site": "cell 1, site 154, an O that was chosen at random, apart from its cell's others", "charges": [{"charge": "−1", "start": {"it_is": "a chloride ion", "its_anions": [{"atom": "Cl", "its_metals_(and_how_many_O_each_has)": "Zn at 2.33 Å (4 O), Zn at 2.51 Å (3 O), Zn at 2.66 Å (4 O)", "Bader_charge_e": -0.69}]}, "search": "42 relaxations at neighbouring places, 55 NEBs and 35 saddles, some of which may be the same", "hops": [{"hop": "Cl moves to another place", "its_move_Å": 2.7, "its_metals": {"kept": "Zn2", "lost": "Zn", "gained": "InZn2"}, "saddles_on_the_way": 5, "at_the_highest": "a rearrangement on the way", "film's_change": {"furthest_move": "Cl by 2.70 Å", "move_over_0.5_Å": "1 Cl, 5 O and 1 Zn", "bonds_broken": "3 In–O and 3 Zn–O", "bonds_made": "1 In–O and 3 Zn–O"}, "saddle": {"its_unstable_mode_moves_most": "Zn", "its_anions": [{"atom": "Cl", "its_metals_(and_how_many_O_each_has)": "Zn at 2.41 Å (4 O), Zn at 2.48 Å (3 O), In at 2.56 Å (5 O), Zn at 2.60 Å (4 O), Zn at 2.74 Å (3 O)", "Bader_charge_e": -0.66}], "moving_O's_metals": "Zn at 1.86 Å (3 O), Zn at 2.00 Å (4 O), In at 2.05 Å (5 O)", "atoms_within_3.5_Å_of_the_moving_O_xyz": "O 0.00 0.00 0.00; Zn -1.02 -1.32 0.83; Zn -1.20 0.74 -1.42; In 1.10 1.30 1.14; Cl -0.75 -1.78 -1.85; Zn 2.49 -0.75 -1.02; O 2.64 1.04 -0.39; O -0.64 1.27 2.48; O 0.06 2.17 -2.01; O -2.88 0.95 -0.36; O 2.02 0.19 2.61; O -0.64 -1.91 2.66; In -2.50 1.88 1.50; O -2.70 -2.13 0.45", "imaginary_wavenumber_cm⁻¹": 56}, "end": {"it_is": "a chloride ion", "its_anions": [{"atom": "Cl", "its_metals_(and_how_many_O_each_has)": "Zn at 2.42 Å (3 O), Zn at 2.57 Å (3 O), Zn at 2.68 Å (3 O), Zn at 2.70 Å (4 O), In at 2.75 Å (5 O)", "Bader_charge_e": -0.69}]}, "end_over_the_start_eV": {"r²SCAN": 1.03, "HSE06": 0.98, "DD-PBE0": 0.99, "HISS": 0.99, "HSE06, relaxed": 0.99}, "barrier_eV": {"r²SCAN": 1.25, "HSE06": 1.15, "DD-PBE0": 1.16, "HISS": 1.12, "HSE06, relaxed": 1.15}, "barrier's_range_across_methods": {"eV": 0.12, "percent_of_their_mean": 10}, "zero-point_change_eV": 0.06, "rates": {"100 °C": {"prefactor_THz": 0.033, "log10_of_the_rate_per_second": {"r²SCAN": -6.3, "HSE06": -5.1, "DD-PBE0": -5.1, "HISS": -4.7, "HSE06, relaxed": -5.1}, "range_in_decades": 1.7}, "250 °C": {"prefactor_THz": 0.041, "log10_of_the_rate_per_second": {"r²SCAN": -1.4, "HSE06": -0.5, "DD-PBE0": -0.6, "HISS": -0.2, "HSE06, relaxed": -0.5}, "range_in_decades": 1.2}, "400 °C": {"prefactor_THz": 0.045, "log10_of_the_rate_per_second": {"r²SCAN": 1.3, "HSE06": 2.0, "DD-PBE0": 2.0, "HISS": 2.2, "HSE06, relaxed": 2.0}, "range_in_decades": 0.9}}}, {"hop": "Cl moves to another place", "its_move_Å": 2.04, "its_metals": {"kept": "Zn", "lost": "Zn2", "gained": "InZn"}, "saddles_on_the_way": 9, "at_the_highest": "a rearrangement on the way", "film's_change": {"furthest_move": "O by 3.20 Å", "move_over_0.5_Å": "8 O, 1 Cl and 3 Zn", "bonds_broken": "5 In–O and 7 Zn–O", "bonds_made": "2 In–O and 8 Zn–O"}, "saddle": {"its_unstable_mode_moves_most": "O", "its_anions": [{"atom": "Cl", "its_metals_(and_how_many_O_each_has)": "Zn at 2.50 Å (4 O), Zn at 2.52 Å (4 O), In at 2.62 Å (4 O)", "Bader_charge_e": -0.68}], "moving_O's_metals": "Zn at 2.01 Å (4 O), Zn at 2.06 Å (4 O), Zn at 2.11 Å (4 O), Zn at 2.29 Å (5 O), Zn at 2.48 Å (4 O)", "atoms_within_3.5_Å_of_the_moving_O_xyz": "O 0.00 0.00 0.00; Zn 0.84 -1.74 -0.55; Zn -0.56 -0.05 1.98; Zn -0.45 0.37 -2.03; Zn -1.02 2.05 0.03; Zn 2.36 0.53 0.54; O 2.40 -0.59 -0.99; O -0.40 1.92 1.84; O -2.01 1.38 -1.51; O -0.61 -2.98 -0.31; O -2.35 -0.82 1.84; Cl 1.65 -1.94 1.81; In -2.44 -2.06 0.06; O -0.71 -1.18 -3.08; O 0.75 1.62 -3.00", "imaginary_wavenumber_cm⁻¹": 84}, "end": {"it_is": "a chloride ion", "its_anions": [{"atom": "Cl", "its_metals_(and_how_many_O_each_has)": "Zn at 2.34 Å (3 O), Zn at 2.50 Å (4 O), In at 2.51 Å (4 O)", "Bader_charge_e": -0.67}]}, "end_over_the_start_eV": {"r²SCAN": 1.39, "HSE06": 1.37, "DD-PBE0": 1.38, "HISS": 1.43, "HSE06, relaxed": 1.37}, "barrier_eV": {"r²SCAN": 1.76, "HSE06": 1.85, "DD-PBE0": 1.86, "HISS": 2.02, "HSE06, relaxed": 1.85}, "barrier's_range_across_methods": {"eV": 0.26, "percent_of_their_mean": 14}, "zero-point_change_eV": -0.01, "other_saddles_that_slow_it": [{"over_r²SCAN's_highest_eV": {"r²SCAN": -0.02, "HSE06": -0.02, "DD-PBE0": -0.02, "HISS": 0.01}, "imaginary_wavenumber_cm⁻¹": 46, "zero-point_change_eV": -0.02, "prefactor_THz": {"100 °C": 1.9, "250 °C": 1.8, "400 °C": 1.7}}], "rates": {"100 °C": {"prefactor_THz": 1.6, "log10_of_the_rate_per_second": {"r²SCAN": -11.7, "HSE06": -13.0, "DD-PBE0": -13.1, "HISS": -15.4, "HSE06, relaxed": -12.9}, "range_in_decades": 3.7}, "250 °C": {"prefactor_THz": 1.6, "log10_of_the_rate_per_second": {"r²SCAN": -4.9, "HSE06": -5.9, "DD-PBE0": -6.0, "HISS": -7.5, "HSE06, relaxed": -5.8}, "range_in_decades": 2.6}, "400 °C": {"prefactor_THz": 1.6, "log10_of_the_rate_per_second": {"r²SCAN": -1.2, "HSE06": -1.9, "DD-PBE0": -2.0, "HISS": -3.2, "HSE06, relaxed": -1.9}, "range_in_decades": 2.0}}, "notes": ["Its rates count the other saddle given too, while the barrier and the prefactor beside them are those of r²SCAN's highest alone. A height over it is from single points at both saddles, as the search left them, with spin tested only at a narrow gap. Relaxed HSE06 takes HSE06's."]}], "barriers_of_the_other_hops_that_were_found,_in_r²SCAN_at_the_lower_cutoff_eV": [2.36, 2.55], "notes": ["While its hops were searched, it settled 0.23 eV under the first search's lowest form, in r²SCAN, and they start from there."]}], "note_on_the_runs": "A run of rough relaxations has up to four, with the time of all and the steps of the longest.", "run_times": ["rough r²SCAN relaxations of a search, in our DFT code, 12 runs (157 atoms): 84 to 1,417 s each on 4 vCPUs (AMD EPYC, AMD EPYC 9755, Intel Xeon).", "rough r²SCAN bands, with their saddles and descents, in our DFT code, 55 runs (157 atoms): 122 to 2,977 s each on 4 vCPUs (AMD EPYC, AMD EPYC 9755, Intel Xeon).", "r²SCAN saddle search and single point, in our DFT code, 2 runs (157 atoms): 206 to 227 s each on 8 vCPUs (AMD EPYC).", "single points in HSE06, DD-PBE0, HISS, with the search for lower states, in our DFT code, 4 runs (157 atoms): 37 to 50 s each on one H100.", "HSE06 saddle search and single point, in our DFT code, 2 runs (157 atoms): 26 to 28 s each on one H100.", "r²SCAN relaxation and single point, in our DFT code, 2 runs (157 atoms): 168 to 194 s each on 8 vCPUs (AMD EPYC, AMD EPYC 9755).", "HSE06 relaxation and single point, in our DFT code, 2 runs (157 atoms): 22 to 25 s each on one H100.", "the whole cell's rough r²SCAN force constants, by finite differences, in our DFT code, 5 runs (157 atoms): 161 to 186 s each on one H100.", "single points in r²SCAN, HSE06, DD-PBE0, HISS, with the search for lower states, in our DFT code, 4 runs (157 atoms): 41 to 59 s each on one H100."]}